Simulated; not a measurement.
{"reaction": "Al(C2H5)3 + AlH3 → AlH(C2H5)2 + AlH2(C2H5)", "what": "Exchange of ligands in the gas: C2H5 on Al changes places with H on the Al of AlH3.", "about": "One reaction of two uncharged molecules in the gas. The first is a precursor for atomic layer or chemical vapour deposition, a fragment of one or the product of its earlier exchanges, and the other a co-reactant, etchant, by-product or radical that it may meet. Such reactions run where doses overlap, and are only analogues of those on a surface. The reaction was listed by rule, so the same pair may react faster in another way, and its molecules may never have been made. Each is taken as a monomer, though some, such as BH3 and many of Al's, dimerise. Formulas show which atoms are joined, and no multiple bonds.", "method": {"program": "PySCF 2.15.1, in Gaussian basis sets with density fitting. Elements beyond Kr have scalar-relativistic core potentials, and lighter ones no relativity.", "search": "The learned potential OrbMol-v2 searched each molecule's shapes, conformers and spins. It sought the path from random guesses with the bonds half made, and by drawing the free molecules together, and followed each saddle down on both sides. Isomers of one complex are taken to interconvert freely.", "structures": "The lowest few forms of each molecule and the lowest path's saddles were relaxed in ωB97X-D3(BJ), in def2-TZVP with def2-SVP on C and H. So were that path's intermediates, and the reactants' complex and the deepest one where the potential binds them by over 34 kJ/mol, in one whole spin. That functional also gave the harmonic vibrations (by finite differences), the dipoles, the Mayer bond orders and the Hirshfeld charges, whose free atoms are spherical, spin-restricted Hartree–Fock ones.", "energies": "Single points on those structures in def2-TZVPD, with no counterpoise correction. ωB97M-V is the main method, and each molecule has the spin that is lowest in it. Open shells are unrestricted, and so is a singlet saddle, pair's complex or molecule with a partly filled d shell, where ωB97X-D3(BJ) finds that lower. Those states were tested for stability only in that functional, from which the others start. The d⁰ molecules of Cr, Ru and Os were tested too, unless a doubt says otherwise, but are taken as open shells only where all four functionals prefer that by 8 kJ/mol or more, since exact exchange favours it. Other singlet molecules are restricted and untested. r²SCAN has no exact exchange, and usually puts barriers too low. Spin–orbit coupling is left out, but for the levels of free O, OH and halogen atoms, which are from separate first-order PBE0 runs in our DFT code.", "CCSD(T)": "On restricted Hartree–Fock orbitals with a frozen core, in def2-TZVPP, plus MP2's change on going to def2-QZVPP. It isn't extrapolated to a complete basis. Transition metals' outer s and p shells, and the d shells of Ga to Br and In to I, are correlated in these valence bases with no counterpoise correction, which overbinds their saddles and complexes (by up to 26 kJ/mol, or 39%, in a few tests in MP2).", "thermal_terms": "Ideal gases at 1 bar, of rigid rotors with unscaled harmonic vibrations, each in one conformer. The entropy of modes under about 100 cm⁻¹ is damped by Grimme's formula. All the methods share these terms.", "rates": "Transition-state theory from the free reactants over each saddle, with Eckart's tunnelling. That is in series with their meeting, as hard spheres 5 Å across, and with the products' parting, by detailed balance with such a meeting (or for a single product, with its falling apart at kT/h). They're forward rates, in the limit of high pressure, with any complex in a steady state. An error of 10 kJ/mol changes one eightfold at 300 °C. The shared entropies' error can be tenfold too, and isn't in the spread."}, "known_errors": ["Against measurements on small molecules, ωB97M-V missed three of our five marks. Its reaction enthalpies are off by 7 kJ/mol on average (8%) in 27 cases with no transition metal, which passed, and by 20 (24%) in 14 with one, which missed. Its 16 rates of abstraction are off threefold on average, which passed. Its 12 other rates are off twentyfold, and their changes between like cases by 106%, which missed. The worst are its only two of transition metals: Ti(NMe2)4 with NH3 is ten million times too slow, for no known reason, and Fe(CO)4 with H2, which changes spin, 20,000 times too fast. Its 20 activation energies are off by 7 kJ/mol (42%), which missed. In that order CCSD(T), which lacks that Ti case, is off by 6%, 16%, elevenfold, eightfold and 21%. Four more cases have no calculated rate. Nearly all the rates are of silanes and germanes, and none is of Mo, W, Ru, Rh or Ir, nor of an exchange between centres, a silylation, an addition to an oxo or a transfer of O.", "In 47 random cases with a rate, most of them small, a separate search from other random starts gave one over ten times higher in 1 (2%), by 300,000 times, and over ten times lower in 2.", "DFT refines only the potential's lowest saddle for a stage, unless that fails. "], "molecules": {"Al(C2H5)3": {"spin": "singlet", "reacting_bonds": ["Al–C 1.96 Å, order 1.03"], "charges_e": ["Al +0.57"], "dipole_D": 0.0, "symmetry_number": 3}, "AlH3": {"spin": "singlet", "reacting_bonds": ["Al–H 1.59 Å, order 0.95"], "charges_e": ["Al +0.49"], "dipole_D": 0.0, "symmetry_number": 6}, "AlH(C2H5)2": {"spin": "singlet", "reacting_bonds": ["Al–H 1.60 Å, order 0.95"], "charges_e": ["Al +0.54"], "dipole_D": 0.71, "symmetry_number": 1}, "AlH2(C2H5)": {"spin": "singlet", "reacting_bonds": ["Al–C 1.95 Å, order 1.03"], "charges_e": ["Al +0.51"], "dipole_D": 0.8, "symmetry_number": 1}}, "reaction_enthalpy_at_298_K_kJ_mol": {"ωB97M-V": 0.2, "PW6B95-D3(BJ)": -0.6, "PBE0-D3(BJ)": -0.4, "r²SCAN-D4": -0.5, "CCSD(T)": 1.4, "range": "2.0 kJ/mol, of values near zero", "signs": "too near zero to tell"}, "of_which_zero_point_kJ_mol": 2.3, "reaction_entropy_at_298_K_J_mol_K": 34.2, "ωB97M-V_reaction_free_energy_at_1_bar_kJ_mol": {"100 °C": -13.0, "200 °C": -17.1, "300 °C": -21.2, "400 °C": -25.4}, "paths": [{"whole_spin": "singlet", "tries": 116, "path": "The lowest found. A lower one may exist.", "stages": [{"no_barrier": "On the potential the free reactants can fall together into an intermediate with both the old and the new bonds with no barrier. ωB97X-D3(BJ) single points at 16 places on that approach, from +3 to -153 kJ/mol over those molecules in their lowest spins, show none over 4 kJ/mol, though one between two of them wouldn't show, and that functional and basis tend to bind more than ωB97M-V does."}, {"saddle_between": "an intermediate with both the old and the new bonds and the products' complex, by descents in DFT", "imaginary_mode_cm-1": "257i", "enthalpy_over_the_free_reactants_at_298_K_kJ_mol": {"ωB97M-V": -62.1, "PW6B95-D3(BJ)": -73.5, "PBE0-D3(BJ)": -73.7, "r²SCAN-D4": -74.0, "CCSD(T)": -57.5, "range": "16.5 kJ/mol, 24% of their mean size", "signs": "agree"}, "of_which_zero_point_kJ_mol": 14.0, "entropy_at_298_K_J_mol_K": -157.6, "parting": ["Al–C 2.90 Å, order 0.14", "Al–H 1.79 Å, order 0.37"], "forming": ["Al–H 1.68 Å, order 0.57", "Al–C 1.99 Å, order 0.91"], "other_bonds_between_the_two": ["Al–Al 2.62 Å, order 0.32", "Al–H 2.49 Å, order 0.13"], "charge_on_the_first_reactants_atoms_e": 0.07, "structure_Å": "Al 0.00 0.00 0.00; C 1.65 0.58 0.86; H 2.17 -0.31 1.26; H 2.31 0.97 0.06; C 1.48 1.63 1.96; H 2.44 1.91 2.43; H 0.82 1.26 2.76; H 1.02 2.56 1.57; C -0.07 -0.44 -1.90; H 0.08 0.52 -2.44; H -1.07 -0.80 -2.19; C 1.02 -1.43 -2.34; H 0.88 -2.42 -1.86; H 1.02 -1.60 -3.43; H 2.03 -1.09 -2.06; C -1.79 -2.26 0.34; H -2.52 -2.17 -0.48; H -0.81 -2.40 -0.16; C -2.07 -3.52 1.18; H -2.01 -4.45 0.59; H -1.34 -3.62 2.01; H -3.07 -3.49 1.64; Al -1.91 -0.75 1.63; H -0.46 -0.71 2.34; H -1.46 0.62 0.56; H -3.25 -0.34 2.36"}], "lowest_complexes_found": [{"what": "the products' complex", "enthalpy_over_the_free_reactants_at_298_K_kJ_mol": {"ωB97M-V": -138.6, "PW6B95-D3(BJ)": -151.4, "PBE0-D3(BJ)": -153.1, "r²SCAN-D4": -154.0, "range": "15.4 kJ/mol, 10% of their mean size", "signs": "agree"}, "entropy_at_298_K_J_mol_K": -151.5, "parting": ["Al–C 3.79 Å, order 0.00", "Al–H 1.73 Å, order 0.48"], "forming": ["Al–H 1.75 Å, order 0.46", "Al–C 1.95 Å, order 1.06"], "other_bonds_between_the_two": ["Al–Al 2.59 Å, order 0.36", "Al–H 1.76 Å, order 0.45"], "charge_on_the_first_reactants_atoms_e": -0.02}, {"what": "an intermediate with both the old and the new bonds", "enthalpy_over_the_free_reactants_at_298_K_kJ_mol": {"ωB97M-V": -117.8, "PW6B95-D3(BJ)": -129.3, "PBE0-D3(BJ)": -130.6, "r²SCAN-D4": -131.7, "range": "13.9 kJ/mol, 11% of their mean size", "signs": "agree"}, "entropy_at_298_K_J_mol_K": -164.2, "parting": ["Al–C 2.17 Å, order 0.54", "Al–H 1.71 Å, order 0.49"], "forming": ["Al–H 1.74 Å, order 0.44", "Al–C 2.12 Å, order 0.59"], "other_bonds_between_the_two": ["Al–Al 2.57 Å, order 0.28"], "charge_on_the_first_reactants_atoms_e": 0.08}]}], "rates": {"°C": [100, 200, 300, 400], "log10_rate_constant_cm3_per_molecule_and_s": {"ωB97M-V": [-9.4, -9.3, -9.4, -9.6], "PW6B95-D3(BJ)": [-9.4, -9.3, -9.3, -9.3], "PBE0-D3(BJ)": [-9.4, -9.3, -9.3, -9.3], "r²SCAN-D4": [-9.4, -9.3, -9.3, -9.3], "CCSD(T)": [-9.4, -9.3, -9.5, -9.8], "range": [0.0, 0.0, 0.2, 0.5]}, "ωB97M-V_log10_chance_per_collision": [0.0, 0.0, -0.1, -0.4], "ωB97M-V_limited_at_300_°C_by": "the reactants' meeting, so this is only a ceiling, and the need to line up can make the real rate far lower", "ωB97M-V_tunnelling_factor_at_the_highest_saddle": [1.0, 1.0, 1.0, 1.0]}, "doubts": ["Some of these results are doubtful; see the notes after them."], "notes_on_the_results": {"doubts": ["Its highest saddle lies below the free reactants in electronic energy, where transition-state theory overstates the rate.", "At 100 °C and 1 bar a complex's free energy in ωB97M-V is 69 kJ/mol under both the free reactants' and the products'. So once collisions have cooled it the pair can be held there, and the products may come far more slowly than this rate, which counts only free reactants."]}, "run_times": ["search over shapes, conformers and spins, with the learned potential OrbMol-v2, 4 runs (4 to 22 atoms): 13 to 98 s each on 4 vCPUs (AMD EPYC, Intel Xeon).", "ωB97X-D3(BJ) relaxations and vibrations, and single points in four functionals, in PySCF (22 atoms): 856 s on 8 vCPUs (AMD EPYC).", "ωB97X-D3(BJ) relaxations and vibrations, and single points in four functionals, in PySCF, 3 runs (4 to 16 atoms): 15 to 481 s each on 4 vCPUs (AMD EPYC, Intel Xeon).", "search for a reaction's path, with the learned potential OrbMol-v2 (26 atoms): 1,323 s on 16 vCPUs (AMD EPYC).", "ωB97X-D3(BJ) single points along a path, in PySCF (26 atoms): 313 s on 8 vCPUs (AMD EPYC).", "ωB97X-D3(BJ) saddle search and vibrations, and single points in four functionals, in PySCF (26 atoms): 2,640 s on 8 vCPUs (AMD EPYC).", "ωB97X-D3(BJ) relaxation of a complex, its vibrations, and single points in four functionals, in PySCF, 3 runs (26 atoms): 1,735 to 2,617 s each on 8 vCPUs (AMD EPYC).", "CCSD(T) in a triple-zeta basis, and MP2 in that and a quadruple-zeta one, in PySCF, 2 runs (22 to 26 atoms): 1,993 to 5,004 s each on 32 vCPUs (AMD EPYC).", "CCSD(T) in a triple-zeta basis, and MP2 in that and a quadruple-zeta one, in PySCF, 2 runs (4 to 10 atoms): 7 to 125 s each on 4 vCPUs (AMD EPYC).", "CCSD(T) in a triple-zeta basis, and MP2 in that and a quadruple-zeta one, in PySCF (16 atoms): 647 s on 16 vCPUs (AMD EPYC)."]}